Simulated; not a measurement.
{"material": "Fm-3m Ir(110) on Cmcm AgCuS(010)", "family": "metals on semiconductors and insulators", "design": {"substrate": "AgCuS", "film": "Ir", "fit": 1}, "method": "One abrupt interface between two stoichiometric slabs in vacuum, at 0 K, with the film strained to the substrate. Indices are on the axes of each space group's standard setting. Each crystal was relaxed beforehand in r²SCAN+rVV10 in VASP. The learned potential PET-MAD ranked its faces and endings, and with D3 chose the arrangement, and but for magnetic metals and some other magnets set the film's thinning and inner displacements and each slab's far face, which DFT holds as they are. r²SCAN+rVV10 in our DFT code (PAW, 480 eV, dipole correction) relaxed up to 6 Å on each side of the interface, and the same atoms of each slab alone, for up to three pairs of endings. The values are those of the pair with the highest work of separation less the cost of its two cuts, which is the potential's less what the bare slabs gain in DFT. Band edges are those of the unstrained bulk crystals in HSE06, plus any spin–orbit shift from r²SCAN in VASP, lined up by the atoms' potentials in each slab's middle, and followed to the interface along any field there.", "check_against_measurements": {"summary": "The barriers were compared with published measurements on 249 pairs, whatever face was measured and with a pair's two barriers related by its measured gap, and were 0.45 eV off for electrons and 0.53 for holes (root mean square), with the largest misses on wide gaps. Their differences between two substrates under one metal beat predicting none, though for electrons only narrowly without the gaps of over 5 eV, but those between two metals on one substrate didn't: they were 0.44 eV off against 0.38, though 70% of those measured at 0.2 eV or more had the right sign. The works were compared with those of 62 pairs, mostly from liquid drops on ceramics or glass and then raised by 28% (the median by which the solid metals' calculated surface energies exceed their liquids' measured surface tensions), and were 0.76 J/m² too high on average, most of all on nitrides, SiC and diamond, and their differences were worse than predicting none (1.04 against 0.54 J/m²). The dipole is unchecked. Where two metals' barriers were calculated to differ by 0.65 eV or more, the measured difference was typically a third of that, so a ranking of metals is the calculation's, and may not hold in real contacts. The 25 electron barriers that were calculated at 0.6 eV or less, with 1.5 eV or more for holes, were 0.5 eV too low on average. About a fifth of the library was added after this comparison: most of its magnets, ordered alloys and semimetals, every crystal of over 24 atoms, and those with Pr, Nd or a noble gas. Eleven electron barriers with those metals, seven of them Cr's, were then 0.77 eV off, or 0.43 without Cr on BN, which was 2.2 eV too low. Three more were stopped unfinished.", "properties": {"electron barrier": {"bar": "missed, with an error in a change of substrate of 0.63 eV, against a bar of 0.40 and 1.31 for predicting no change", "least_change_taken_as_resolved": "0.65 eV"}, "hole barrier": {"bar": "missed, with an error in a change of substrate of 0.80 eV, against a bar of 0.40 and 1.71 for predicting no change", "least_change_taken_as_resolved": "0.8 eV"}}, "failed": {"a barrier's change between two metals on one substrate": "an error of 0.44 eV, against a bar of 0.40 and 0.38 for predicting no change", "work of separation": "an error in a change of 1.04 J/m², against a bar of 0.45 and 0.54 for predicting no change"}}, "known_limit": "Against measurements of liquid metals on crystals with a gap, this method's works of separation did worse than predicting no change. They are those of ideal, clean faces, and can be many times the measured ones, above all on diamond, SiC and nitrides.", "warnings": ["Nothing tests how far the two crystals would react in time, or whether this interface could be grown. Other faces, endings or oxygen contents can give very different values."], "caution": "Some of these results are doubtful; see the notes after them.", "substrate": {"formula": "AgCuS", "space_group": "Cmcm", "lattice_lengths_A": [3.934, 6.718, 8.112], "face": "(010)", "cells_in_the_ending": 1, "outer_planes_before_relaxing": "S, Ag₂Cu at 1.3 Å, Cu at 1.6 Å, S at 2.7 Å", "on_the_relaxed_bare_face": "each element's outermost atom lies at a depth of 0.0 Å for S, 1.0 Å for Cu and 1.4 Å for Ag", "hse06_gap_eV": 1.13, "r2scan_rvv10_gap_without_spin_orbit_coupling_eV": 0.47, "spin_orbit_coupling_included": true, "bare_ionisation_energy_eV": 5.73, "bare_electron_affinity_eV": 4.6}, "film": {"formula": "Ir", "space_group": "Fm-3m", "lattice_lengths_A": [3.833, 3.833, 3.833], "face": "(110)", "cells_in_the_ending": 1, "outer_planes_before_relaxing": "Ir, Ir at 1.4 Å, Ir at 2.7 Å", "note": "The lattice lengths are the unstrained crystal's, and the bare levels the strained film's.", "bare_work_function_eV": 5.04}, "fit": "3 cells of Ir(110) on 1 of AgCuS(010), with [001] along [100], in 31.9 Å² and 69 atoms; the film is strained by +2.6% and −0.2% in the plane and −0.6% along its normal", "values": {"electron_barrier_eV": 0.72, "hole_barrier_eV": 0.41, "work_of_separation_J_per_m2": 2.93, "shortest_distance_across_A": 2.27, "interface_dipole_eV": -0.29}, "standard_errors": {"electron_barrier_eV": 0.2, "hole_barrier_eV": 0.2, "interface_dipole_eV": 0.2}, "definitions": {"electron_barrier_eV": "The substrate's conduction edge less the Fermi level.", "hole_barrier_eV": "The Fermi level less the substrate's valence edge.", "work_of_separation_J_per_m2": "The energy to part the interface into two relaxed slabs, with the film still strained.", "shortest_distance_across_A": "The shortest distance between an atom of the substrate and one of the film.", "interface_dipole_eV": "How far joining raises the film's levels against the substrate's, from where a common vacuum level puts them.", "standard_errors": "Rough allowances for tied endings, a field in a slab, charge in r²SCAN's bands or a semimetal's gap on the k-mesh. They aren't statistical, and leave out the method's own error."}, "search": ["the learned potential PET-MAD, with D3's dispersion, relaxed 32 placings, and has a work of separation of 2.80 J/m² for this one", "AgCuS ends, before relaxing and in one cell of its face, in S, Ag₂Cu at 1.3 Å, Cu at 1.6 Å, S at 2.7 Å"], "other_endings": [], "bonding": "shortest distance across 2.27 Å (Ir–S, the film's atom first); contacts within 1.17 times their covalent radii and 0.7 Å of both atoms' shortest: Ir–S 6.3 per nm² at 2.27 Å, Ir–Cu 3.1 per nm² at 2.80 Å, Ir–Ag 31.3 per nm² at 2.82–2.91 Å", "structure": {"cell_A": [[3.934, 0.0, 0.0], [0.0, 8.112, 0.0], [0.0, 0.0, 48.0]], "symbols": "S Cu Ag Ag Cu S S Cu Ag Ag Cu S S Cu Ag Ag Cu S S Cu Ag Ag Cu S S Cu Ag Ag Cu S S Cu Ag Ag Cu S S Cu Ag Ag Cu S Ir Ir Ir Ir Ir Ir Ir Ir Ir Ir Ir Ir Ir Ir Ir Ir Ir Ir Ir Ir Ir Ir Ir Ir Ir Ir Ir", "substrate_atoms": 42, "positions_from_the_learned_potential_A": [[0.01, 6.08, 6.62], [1.98, 6.08, 7.68], [0.01, 4.11, 8.04], [0.01, 8.04, 8.05], [1.97, 2.01, 8.57], [0.0, 2.03, 9.33], [1.97, 6.08, 10.02], [0.01, 6.08, 11.1], [1.97, 4.08, 11.43], [1.97, 8.08, 11.44], [3.93, 2.02, 11.65], [1.97, 2.03, 12.75], [3.93, 6.08, 13.38], [1.97, 6.08, 14.47], [0.0, 4.06, 14.74], [0.0, 0.0, 14.74], [1.97, 2.03, 15.02], [0.0, 2.03, 16.1], [1.97, 6.08, 16.74], [0.0, 6.08, 17.83], [1.97, 4.06, 18.1], [1.97, 0.0, 18.1], [0.0, 2.03, 18.38], [1.97, 2.03, 19.46], [0.0, 6.08, 20.1], [1.97, 6.08, 21.19], [0.0, 4.06, 21.46], [0.0, 0.0, 21.46], [1.97, 2.03, 21.74], [0.0, 2.03, 22.82], [1.97, 6.08, 23.46], [0.07, 6.07, 24.64], [2.09, 4.12, 24.9], [2.09, 8.0, 24.98], [0.32, 2.01, 25.04], [2.28, 2.03, 26.07], [3.32, 6.07, 26.85], [1.31, 6.06, 27.96], [3.19, 4.62, 29.16], [3.19, 7.52, 29.16], [2.71, 2.01, 28.22], [0.75, 2.01, 29.08], [1.24, 6.07, 41.38], [3.2, 7.42, 40.21], [1.23, 6.07, 38.81], [3.2, 7.42, 37.44], [1.23, 6.07, 36.13], [3.2, 7.42, 34.79], [1.25, 6.07, 33.44], [3.2, 7.41, 32.07], [1.24, 6.07, 30.77], [1.24, 0.66, 41.38], [3.2, 2.01, 40.21], [1.23, 0.66, 38.81], [3.2, 2.01, 37.44], [1.23, 0.66, 36.13], [3.2, 2.01, 34.79], [1.23, 0.66, 33.41], [3.2, 2.01, 32.09], [1.22, 0.61, 30.79], [1.24, 3.37, 41.38], [3.2, 4.72, 40.21], [1.23, 3.36, 38.81], [3.2, 4.72, 37.44], [1.23, 3.36, 36.13], [3.2, 4.72, 34.79], [1.23, 3.37, 33.41], [3.2, 4.72, 32.07], [1.22, 3.41, 30.79]], "relaxed_positions_A": [[0.01, 6.08, 6.62], [1.98, 6.08, 7.68], [0.01, 4.11, 8.04], [0.01, 8.04, 8.05], [1.97, 2.01, 8.57], [0.0, 2.03, 9.33], [1.97, 6.08, 10.02], [0.01, 6.08, 11.1], [1.97, 4.08, 11.43], [1.97, 8.08, 11.44], [3.93, 2.02, 11.65], [1.97, 2.03, 12.75], [3.93, 6.08, 13.38], [1.97, 6.08, 14.47], [0.0, 4.06, 14.74], [0.0, 0.0, 14.74], [1.97, 2.03, 15.02], [0.0, 2.03, 16.1], [1.97, 6.08, 16.74], [0.0, 6.08, 17.83], [1.97, 4.06, 18.1], [1.97, 0.0, 18.1], [0.0, 2.03, 18.38], [1.97, 2.03, 19.46], [0.0, 6.08, 20.1], [1.97, 6.08, 21.19], [0.0, 4.06, 21.46], [0.0, 0.0, 21.46], [1.97, 2.03, 21.74], [0.0, 2.03, 22.82], [1.97, 6.08, 23.46], [0.05, 6.07, 24.63], [2.05, 4.15, 24.95], [2.05, 7.98, 25.02], [0.27, 2.01, 25.04], [2.23, 2.02, 26.06], [3.36, 6.07, 26.86], [1.35, 6.07, 27.97], [3.23, 4.63, 29.21], [3.23, 7.51, 29.21], [2.7, 2.02, 28.2], [0.73, 2.01, 29.07], [1.28, 6.07, 41.39], [3.24, 7.42, 40.22], [1.27, 6.07, 38.82], [3.24, 7.42, 37.45], [1.27, 6.07, 36.14], [3.24, 7.42, 34.78], [1.28, 6.07, 33.43], [3.23, 7.41, 32.09], [1.28, 6.07, 30.77], [1.28, 0.66, 41.39], [3.24, 2.01, 40.22], [1.27, 0.66, 38.82], [3.24, 2.01, 37.45], [1.27, 0.66, 36.14], [3.24, 2.01, 34.79], [1.27, 0.66, 33.43], [3.24, 2.01, 32.13], [1.27, 0.65, 30.8], [1.28, 3.37, 41.39], [3.24, 4.72, 40.22], [1.27, 3.36, 38.82], [3.24, 4.72, 37.45], [1.27, 3.36, 36.14], [3.24, 4.72, 34.78], [1.27, 3.37, 33.43], [3.23, 4.72, 32.09], [1.27, 3.38, 30.8]], "largest_force_eV_per_A": 0.057}, "notes_on_the_results": {"warnings": ["The Fermi level has reached r²SCAN's own valence band, whose carriers hold it back, so the barriers are less sure. The edges are read just behind the relaxed atoms.", "The joined cell has rearranged, moving an atom of Ag in AgCuS by 1.4 Å, and another search could end elsewhere.", "The crystals have begun to react or mix, and the values include that. These atoms have lost at least half of their shortest bonds to their own crystal, and are bonded to the other: 1 S of AgCuS (from Ag to Ir)."]}, "run_times": ["structure search with the learned potential PET-MAD and D3 (69 atoms): 88 s on 16 vCPUs (Intel Xeon).", "r²SCAN+rVV10 potentials and edges of a bulk crystal in our DFT code (6 atoms): 9 s on 16 vCPUs (AMD EPYC).", "HSE06 band edges of a bulk crystal in our DFT code (6 atoms): 13 s on 16 vCPUs (AMD EPYC).", "r²SCAN+rVV10 relaxation of a slab in our DFT code, 3 runs (27 to 69 atoms): 37 to 276 s each on 16 vCPUs (Intel Xeon).", "r²SCAN+rVV10 single point of a slab in our DFT code, 3 runs (27 to 69 atoms): 24 to 219 s each on 16 vCPUs (Intel Xeon)."]}